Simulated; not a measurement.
{"subject": "a clean grain boundary", "material": "Ge (diamond)", "boundary": "Σ9 (111)/(-1-15)[1-10] asymmetric tilt boundary", "method": "Plane-wave PAW DFT in our DFT code, at 0 K, without vibrations or spin–orbit coupling. The cell is a periodic bicrystal of 120 atoms, with two equivalent boundaries about 17 Å apart. r²SCAN relaxed its atoms (to 0.01 eV/Å, from a shaken start in place of the program's test for saddles) and its third vector, with the other two held at r²SCAN's bulk lattice. The boundary's energy is the bicrystal's excess over the perfect crystal, on the same k-points in the plane. The work of separation is the energy to part one boundary into two faces in the same repeat, so it has no plastic work and no larger reconstruction. The faces are as the cut leaves them, and may keep part of the boundary. They may also be rough, or rebuild within that repeat as they relax. r²SCAN relaxed the faces on a coarser mesh, and their energy is on the bicrystal's. The values in HSE06 and PBEsol are single points on r²SCAN's structures, scaled evenly to each method's own bulk volume. The bicrystal's mesh has 5 k-points (4 in HSE06), a Gaussian smearing of 0.01 eV is extrapolated to none, and the smooth cutoff's middle is 450 eV in r²SCAN, 300 eV in HSE06 and 450 eV in PBEsol. The search for lower electronic states was on for these energies.", "search": "Potentials only proposed the structures. 3,500 trials, many with annealing, varied the grains' slide and the boundary's number of atoms, in repeats of up to 2 coincidence cells. Most ran on Tersoff's and Kumagai's potentials for silicon, scaled to this lattice, and the learned potential PET-MAD ranked the best. The first two searches, which were independent, ended on the same energy. r²SCAN relaxed 6 candidates, and this is the lowest that ended soundly, or the simplest within 0.003 J/m² plus 0.7% of it. The cut is the weakest that the potential found in 359 trials. It tried flat and wavy cuts, and others from annealing which side each atom goes to, on a fitted count of broken bonds.", "lab_check": "Our energies of semiconductors' boundaries have no lab check, as we found no usable measurement in Si or Ge.", "our_tests": "These are of samples from all our crystals. Of 62 boundaries searched again, about three times as long and from other seeds, 4 fell by 3 to 5% in energy and no other by over 1%. In 30, grains 1.7 times as thick changed the energy by 1.3% on average (at most 6.5%), and the excess volume by 0.03 Å (10% of its mean). Relaxing 13 again, with no symmetry and the program's own tolerances and test for saddles, left 12 within 0.5%, while one grain of the other transformed. On six, VASP's r²SCAN was within 3% of our DFT code's in the work of separation, and in the energy within 4%, or 0.003 J/m² for a twin of 0.02.", "doubts": ["Its work of separation is an upper bound, as a larger repeat or a further search may find a weaker cut."], "geometry": {"disorientation_deg": 38.9, "lower_grain's_directions": {"x": "[1-10]", "y": "[11-2]"}, "r²SCAN_lattice_constants_A": [5.677, 5.677, 5.677], "in_series": ["the misorientation of the (114) twin, on other planes through [1-10], at 35.3° (the plane's inclination to (114))"]}, "boundary_energy_J_m2": {"r²SCAN": 0.597, "HSE06": 0.614, "PBEsol": 0.474}, "work_of_separation_J_m2": {"r²SCAN": 1.7, "HSE06": 1.63, "PBEsol": 1.6}, "agreement": "The methods agree on the sign of the boundary's energy, and span 23% of r²SCAN's value. The methods agree on the sign of the work of separation, and span 6% of r²SCAN's value.", "r²SCAN_plain_faces": {"about": "r²SCAN relaxed the perfect crystal's slab, 14 Å thick or more and in its smallest repeat, at the flat cut on this plane that the potential found weakest. Where the grains' planes differ, it's the mean of their two slabs. They weren't rebuilt, and here lie well above the faces that the boundary's own cut leaves. The work to those faces is the work of that cleaving less the boundary's energy.", "work_of_cleaving_the_perfect_crystal_J_m2": 2.63, "work_of_separation_to_those_faces_J_m2": 2.03}, "r²SCAN_form": {"about": "A bond joins atoms within 3.07 Å. An atom is disturbed if its nearest shells, of twelve or more atoms, lie, as a root mean square, over a tenth of the shortest bond from their places in either grain. A hole's radius is the distance from its middle to the nearest nucleus. Counts are for one boundary.", "excess_volume_A3_per_A2": 0.16, "repeat_in_coincidence_cells": 2, "repeat's_area_A2": 83.7, "the_boundary's_plane_is": "no mirror or glide plane", "disturbed_atoms_per_nm2": 33.4, "net_bonds_missing_per_nm2": -1.2, "bonds_cut_in_separation_per_nm2": 13.1, "shortest_distances_A": {"bicrystal": {"Ge–Ge": 2.4}, "bulk": {"Ge–Ge": 2.46}}, "roomiest_hole's_radius_A": {"bicrystal": 2.97, "bulk": 2.46}}, "r²SCAN_sites": {"about": "The 12 most disturbed of the boundary's unlike sites, and then the bulk's.", "columns": ["element", "height_over_the_boundary_A", "in_each_repeat", "bonds", "shortest_bond_A", "mean_bond_A", "voronoi_volume_A3", "bader_charge_e"], "rows": [["Ge", 0.6, 1, 4, 2.47, 2.52, 25.7, 0.0], ["Ge", 0.61, 1, 4, 2.47, 2.52, 25.7, 0.0], ["Ge", -1.79, 1, 5, 2.46, 2.58, 22.5, -0.04], ["Ge", -1.81, 1, 5, 2.45, 2.58, 21.6, -0.06], ["Ge", -0.17, 1, 4, 2.4, 2.52, 22.5, 0.02], ["Ge", -0.16, 1, 4, 2.4, 2.52, 22.5, 0.02], ["Ge", 0.38, 1, 4, 2.44, 2.45, 23.0, -0.04], ["Ge", 0.41, 1, 4, 2.44, 2.45, 23.8, -0.04], ["Ge", -2.01, 1, 4, 2.44, 2.46, 23.1, -0.01], ["Ge", -1.82, 1, 4, 2.46, 2.48, 24.6, -0.01], ["Ge", -1.83, 1, 4, 2.46, 2.48, 24.6, -0.01], ["Ge", -1.97, 1, 4, 2.43, 2.46, 23.1, 0.0], ["Ge", "bulk", null, 4, 2.46, 2.46, 22.9, 0.0]]}, "band_edges_eV": "None are given. The boundary has a row of atoms with five bonds, whose band may cross the Fermi level between the sampled k-points.", "r²SCAN_other_forms": [{"repeat_in_coincidence_cells": 1, "boundary_energy_J_m2": 0.612, "excess_volume_A3_per_A2": 0.18}, {"repeat_in_coincidence_cells": 2, "boundary_energy_J_m2": 0.62, "excess_volume_A3_per_A2": 0.3}], "r²SCAN_structure": {"about": "The relaxed bicrystal, in Cartesian Å. One boundary lies at z = 16.55, and the other at about -1.", "cell": [[8.028, 0.0, 0.0], [2.007, 10.429, 0.0], [2.012, 3.111, 33.095]], "atoms": ["Ge 3.01 3.06 0.46", "Ge 7.02 3.08 0.49", "Ge 7.08 9.91 0.49", "Ge 2.95 9.92 0.50", "Ge 5.01 6.43 0.64", "Ge 9.03 6.44 0.68", "Ge 5.01 8.78 1.27", "Ge 9.03 8.76 1.44", "Ge 5.02 1.75 1.49", "Ge 1.00 1.76 1.50", "Ge 3.01 5.28 1.51", "Ge 7.02 5.30 1.52", "Ge 5.02 8.71 3.80", "Ge 9.03 8.69 3.90", "Ge 3.01 5.20 3.95", "Ge 5.02 1.69 3.96", "Ge 7.02 5.21 3.96", "Ge 1.00 1.70 3.97", "Ge 3.03 7.53 4.69", "Ge 7.01 7.54 4.70", "Ge 3.01 0.55 4.75", "Ge 5.02 4.03 4.76", "Ge 1.00 4.03 4.77", "Ge 7.03 0.55 4.78", "Ge 3.02 7.54 7.16", "Ge 7.01 7.55 7.17", "Ge 5.02 11.00 7.20", "Ge 5.02 4.05 7.21", "Ge 9.03 11.01 7.22", "Ge 9.03 4.04 7.23", "Ge 9.03 6.38 7.99", "Ge 3.01 9.85 8.00", "Ge 5.02 6.38 8.00", "Ge 7.02 9.85 8.02", "Ge 3.02 2.88 8.05", "Ge 7.02 2.89 8.06", "Ge 3.01 9.88 10.44", "Ge 9.03 6.40 10.45", "Ge 5.02 6.40 10.46", "Ge 7.02 9.88 10.47", "Ge 3.03 2.89 10.51", "Ge 7.01 2.89 10.52", "Ge 9.04 8.73 11.25", "Ge 5.01 8.73 11.26", "Ge 3.01 5.22 11.26", "Ge 7.02 5.23 11.27", "Ge 1.00 1.74 11.32", "Ge 5.02 1.72 11.42", "Ge 3.02 5.13 13.70", "Ge 7.03 5.15 13.71", "Ge 9.04 8.67 13.72", "Ge 5.01 8.68 13.72", "Ge 1.01 1.67 13.78", "Ge 5.02 1.65 13.95", "Ge 9.04 3.98 14.54", "Ge 5.02 4.00 14.58", "Ge 9.09 10.94 14.72", "Ge 4.97 10.94 14.73", "Ge 3.02 7.35 14.73", "Ge 7.03 7.37 14.76", "Ge 9.05 7.00 16.38", "Ge 5.01 7.01 16.38", "Ge 9.04 4.63 16.93", "Ge 5.01 4.64 16.96", "Ge 9.75 10.78 17.15", "Ge 4.31 10.78 17.16", "Ge 9.11 8.61 18.16", "Ge 4.94 8.61 18.16", "Ge 7.04 4.22 18.27", "Ge 3.00 4.21 18.28", "Ge 7.09 1.89 19.00", "Ge 2.95 1.88 19.01", "Ge 7.03 8.22 19.42", "Ge 3.01 8.09 19.56", "Ge 7.03 5.84 20.14", "Ge 3.01 5.74 20.22", "Ge 7.03 11.92 20.33", "Ge 11.04 11.98 20.47", "Ge 7.03 9.69 21.35", "Ge 3.01 9.69 21.39", "Ge 5.05 5.41 21.54", "Ge 9.01 5.42 21.56", "Ge 5.04 3.06 22.26", "Ge 9.02 3.09 22.37", "Ge 5.04 9.30 22.72", "Ge 9.02 9.30 22.73", "Ge 5.03 6.96 23.47", "Ge 9.03 6.96 23.48", "Ge 3.04 2.71 23.67", "Ge 7.00 2.68 23.70", "Ge 5.04 10.86 24.61", "Ge 9.01 10.83 24.64", "Ge 3.02 6.57 24.83", "Ge 7.02 6.58 24.85", "Ge 3.03 4.24 25.58", "Ge 7.01 4.24 25.60", "Ge 11.06 10.45 25.94", "Ge 7.01 10.48 26.05", "Ge 3.04 8.12 26.75", "Ge 7.00 8.13 26.77", "Ge 9.04 3.84 26.92", "Ge 5.02 3.85 26.96", "Ge 11.04 11.99 27.84", "Ge 7.02 12.05 27.99", "Ge 9.04 7.80 28.09", "Ge 5.02 7.70 28.17", "Ge 9.04 5.45 28.76", "Ge 5.02 5.32 28.90", "Ge 9.09 11.66 29.31", "Ge 4.96 11.65 29.31", "Ge 9.05 9.33 30.03", "Ge 5.01 9.32 30.05", "Ge 7.10 4.92 30.15", "Ge 2.94 4.93 30.16", "Ge 9.75 13.19 31.16", "Ge 4.30 13.19 31.16", "Ge 7.03 8.90 31.35", "Ge 11.04 8.91 31.38", "Ge 7.04 6.53 31.93", "Ge 3.00 6.54 31.94"]}, "run_times": ["search for the boundary's low forms, on Tersoff's potential for silicon (in LAMMPS) and the learned potential PET-MAD, 2 runs: 748 to 961 s each on 16 vCPUs (AMD EPYC).", "search for the boundary's low forms, on Kumagai's potential for silicon (in LAMMPS) and the learned potential PET-MAD, 2 runs: 718 to 1,029 s each on 16 vCPUs (AMD EPYC).", "r²SCAN relaxation of the bulk, in our DFT code (2 atoms): 6 s on 16 vCPUs (AMD EPYC).", "r²SCAN relaxation of one form of the boundary, with single points of it and of the perfect crystal, in our DFT code, 5 runs (64 to 130 atoms): 68 to 180 s each on 16 vCPUs (AMD EPYC).", "r²SCAN relaxation of one form of the boundary, with single points of it and of the perfect crystal, in our DFT code (58 atoms): 89 s on 8 vCPUs (AMD EPYC).", "r²SCAN single points of the bicrystal and the perfect crystal, in our DFT code, 3 runs (58 to 130 atoms): 206 to 3,169 s each on 16 vCPUs (Intel Xeon, Intel Xeon 6975P-C).", "search for the weakest cut, on the learned potential PET-MAD (120 atoms): 125 s on 16 vCPUs (Intel Xeon).", "r²SCAN relaxation and single point of the cleaved cell, in our DFT code, 2 runs (120 atoms): 1,129 to 1,949 s each on 16 vCPUs (AMD EPYC, Intel Xeon 6975P-C).", "search for the weakest cut, by annealing on broken bonds and then on the learned potential PET-MAD (120 atoms): 289 s on 16 vCPUs (Intel Xeon).", "r²SCAN relaxation and single point of the cleaved cell, in our DFT code (120 atoms): 31 s on one H100.", "HSE06 relaxation of the bulk, in our DFT code (2 atoms): 26 s on 16 vCPUs (AMD EPYC).", "HSE06 single points of the bicrystal and the perfect crystal, in our DFT code (120 atoms): 124 s on one H100.", "HSE06 single point of the cleaved cell, in our DFT code (120 atoms): 83 s on one H100.", "PBEsol relaxation of the bulk, in our DFT code (2 atoms): 5 s on 16 vCPUs (AMD EPYC).", "PBEsol single points of the bicrystal and the perfect crystal, in our DFT code (120 atoms): 537 s on 16 vCPUs (Intel Xeon 6975P-C).", "PBEsol single point of the cleaved cell, in our DFT code (120 atoms): 37 s on one H100.", "search for the perfect crystal's weakest flat cut, on the learned potential PET-MAD (10 atoms): 23 s on 8 vCPUs (Intel Xeon).", "r²SCAN relaxation and single point of the cleaved cell, in our DFT code, 2 runs (10 to 26 atoms): 278 to 610 s each on 8 vCPUs (AMD EPYC, Intel Xeon)."]}